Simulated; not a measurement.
{"property": "local vibrational modes of a defect", "host": "hexagonal La₂O₃", "formula": "La2O3", "defect": "an interstitial H paired with an interstitial O", "symbol": "H_i–O_i", "charge": "-1", "space_group_of_the_host": "P-3m1", "series": ["Local modes of an interstitial H paired with another defect, in hexagonal La₂O₃", "Local modes of H_i–O_i in hexagonal La₂O₃, by charge", "Local modes of H_i–O_i(-1) across hosts"], "method": "Every value is calculated by DFT, and not measured, in the plane-wave PAW program VASP 6.6.1, and is in the meta-GGA r²SCAN unless it's under another method's name. The cell has 120 sites, on the lattice of r²SCAN in our DFT code, with one mean-value k-point, a cutoff of 500 eV and the PAW files H_GW, La_GW and O_GW_new. Its charge has a uniform background, and its forces no correction for that. Each run began with a rough one in PBEsol, from neutral atoms, whose mismatch in charge can set off a BRMIX warning there. The form and spin that it starts from were the lowest at this charge in HSE06, in a search of many sites, shapes and spins in our DFT code, on an earlier build, in which this charge is stable for some Fermi levels. That leaves out states whose carrier spreads into the host's bands. Such a search misses a lower form in about 4% of cases. r²SCAN relaxed that start, and moved each light atom (H#2 and O#1) by ±0.02 Å along three axes. The other force constants began as the perfect supercell's in r²SCAN, with guessed springs for new bonds. Those that a local mode needs were then calculated, by further moves along it, until at least 95% of it lay along calculated moves. That analysis is by our own code. To compare methods, r²SCAN, the screened hybrid HSE06 and the GGAs PBEsol and RPBE were each set to relax the defect in a cell of 70 sites with one k-point, and to move it there along the highest of those modes, up to three (only the highest of a degenerate set), allowing for a small change in their shape. All keep that one lattice. Each method's own would change its values. There is no dispersion term, spin–orbit coupling, temperature or zero-point expansion of the lattice.", "lab_check": "For modes of H, r²SCAN passed a check against 43 measured lines, mostly stretches, in Si, Ge, III–V and II–VI compounds and oxides. Taking the anharmonic fundamental where one is given, it was 3.3% off on average and 12% at worst, and its changes between defects in one host were 15% off, with the right sign in all 61 that were over 3%. Ten of those stretches have only a harmonic value, which was 5% too high on average. With the same anharmonic shifts, HSE06 was about 4% off (mostly too high), PBEsol 6% (mostly too low) and RPBE 3%. For modes of heavier atoms, r²SCAN passed a check against 45 measured lines in semiconductors, with none in an oxide. It found no mode for one. Its harmonic values of the rest were 2.0% off on average and 9% at worst, and its changes between defects in one host were 8% off, with the right sign in 269 of the 270 that were over 3%. HSE06 was about 2% off, and PBEsol and RPBE 3 to 4% too low. Over both H and heavier atoms, 45 isotope shifts were 4.6% off. Most of the measured lines were read in abstracts, reviews and tables, and no mode in a gap of the host's bands was among them.", "known_error": "Most defects' modes in such crystals differ by under 3% between this cell and a smaller one. But among those for which the smaller was given up, as here, they differed by up to 15%, and no cell larger than this one was tried. Harder PAW files at 950 eV changed 115 defects' modes by 0.5% on average and 7% at most. Moving every atom changed three defects' by at most 0.2%. A mode near a band's edge can count as local in one cell and not in another, and one can be missed if it's weakly localised, above all in a gap, or if it lies mostly on a displaced neighbour. Under 1,000 cm⁻¹ HSE06's values, which come from its forces, are now and then rough. ", "definitions": "A local mode here lies outside the perfect crystal's phonon bands (over 1% above their top, or in a gap and 2.5% clear of them), and has at least 30% of its kinetic energy on the light atoms and their neighbours. The defect's other atoms may have modes of their own, which are given apart, and only where they were calculated and lie over 2% above the bands. The point group is that of the atoms within about 3 Å of the defect, to 0.05 Å. Modes that it makes degenerate are given as one, at their mean, since the cell's shape and its k-points can split them, and can lower the point group too. Wavenumbers are harmonic unless they're called anharmonic, and are for each element's commonest isotope. Whether a mode shows in infrared absorption or Raman scattering isn't calculated. A light atom's force constants and own wavenumbers are with every other atom held, along its three principal axes, and aren't lines of a spectrum. Its quartiles are those of the wavenumbers among which its kinetic energy along that axis is shared once all atoms move. Inside the host's bands these are rough, since they rest mostly on the perfect crystal's force constants, and are no sharp lines. A small v is a vacancy.", "notes": ["In the search r²SCAN preferred a somewhat different structure, so in r²SCAN this one may be metastable.", "A smaller cell, of 70 sites, was tried first and given up. A light atom's bond came out 5.2% off the search's."], "structure_in_r²SCAN": {"shape": "One O lies between the sites, with 1 H at 1.16 Å, 3 La at 2.29 to 2.37 Å and 2 O at 2.33 to 2.55 Å. One O lies between the sites, with 1 H at 1.16 Å, 3 La at 2.29 to 2.37 Å and 2 O at 2.33 to 2.54 Å. One H lies on a 6-fold site of O, with 2 O at 1.16 Å.", "point_group": "C2h", "atoms_Å": {"O#1": "0.000 0.000 0.000", "H#2": "0.000 1.127 -0.279", "O#3": "-0.001 2.258 -0.557", "La#4": "0.000 -1.290 -1.887", "La#5": "-1.957 -0.076 1.338", "La#6": "1.957 -0.076 1.338", "O#7": "0.000 -1.290 2.194", "La#8": "1.956 2.339 -1.895", "La#9": "-1.957 2.339 -1.896", "La#10": "0.000 3.551 1.328", "O#11": "0.000 3.552 -2.751"}, "largest_force_left_eV/Å": 0.004}, "electrons_in_r²SCAN": {"net_spin_μB": 0, "least_gap_within_one_spin_at_the_k_point_eV": 4.13, "energies_of_other_net_spins_above_it_unrelaxed_with_70_sites_and_one_k_point_eV": {"2 μB": 4.29}}, "top_of_the_host's_phonon_bands_in_r²SCAN": "552 cm⁻¹, from the force constants of a perfect cell of 120 sites. Those lack the long-range field of the longest longitudinal optical waves, which may lie higher, or in a gap. Without that field a gap among the optical bands can also close, and a mode in it then isn't listed.", "local_modes": [{"r²SCAN_wavenumber_cm⁻¹": 1283, "degeneracy": 1, "lies": "133% above the host's phonon bands", "motion": "H#2 moves across its bonds to O#1 and O#3: a bend, or wag.", "shares_of_its_kinetic_energy": {"H#2": 0.97}, "moves_for_a_longest_of_1": {"H#2": "1.00 0.00 -0.01"}, "changes_of_bonds_with_those_moves": {"H#2–La#5": 0.7, "H#2–La#6": -0.69, "H#2–La#8": -0.7, "H#2–La#9": 0.69}, "direction_of_H#2's_move": "90° from the c axis", "isotopes_in_r²SCAN": [{"change": "D in place of H at H#2", "wavenumber_cm⁻¹": 924, "shift_cm⁻¹": -359.6, "ratio_of_H's_to_D's": 1.389}], "by_method_with_70_sites_and_one_k_point_cm⁻¹": {"r²SCAN": 1276, "HSE06": 1330, "PBEsol": 1239, "RPBE": 1267}, "methods'_range_as_%_of_their_mean": 7.1}, {"r²SCAN_wavenumber_cm⁻¹": 1258, "degeneracy": 1, "lies": "128% above the host's phonon bands", "motion": "H#2 moves to and fro between O#1 and O#3, lengthening one distance as it shortens the other: an asymmetric stretch.", "shares_of_its_kinetic_energy": {"H#2": 0.96}, "moves_for_a_longest_of_1": {"H#2": "0.01 -0.48 0.88"}, "changes_of_bonds_with_those_moves": {"O#1–H#2": -0.7, "H#2–O#3": 0.69, "H#2–La#5": -0.71, "H#2–La#6": -0.72, "H#2–La#8": 0.71, "H#2–La#9": 0.72}, "direction_of_H#2's_move": "29° from the c axis", "isotopes_in_r²SCAN": [{"change": "D in place of H at H#2", "wavenumber_cm⁻¹": 912, "shift_cm⁻¹": -345.3, "ratio_of_H's_to_D's": 1.378}], "by_method_with_70_sites_and_one_k_point_cm⁻¹": {"r²SCAN": 1256, "HSE06": 1289, "PBEsol": 1326, "RPBE": 1251}, "methods'_range_as_%_of_their_mean": 5.9}, {"r²SCAN_wavenumber_cm⁻¹": 1088, "degeneracy": 1, "lies": "97% above the host's phonon bands", "shares_of_its_kinetic_energy": {"H#2": 0.93}, "moves_for_a_longest_of_1": {"H#2": "0.00 -0.86 -0.51"}, "changes_of_bonds_with_those_moves": {"O#1–H#2": -0.74, "H#2–O#3": 0.74, "H#2–La#4": -1.0, "H#2–La#10": 1.0}, "direction_of_H#2's_move": "60° from the c axis", "isotopes_in_r²SCAN": [{"change": "D in place of H at H#2", "wavenumber_cm⁻¹": 800, "shift_cm⁻¹": -287.7, "ratio_of_H's_to_D's": 1.359}], "by_method_with_70_sites_and_one_k_point_cm⁻¹": {"r²SCAN": 1086, "HSE06": 1058, "PBEsol": 1110, "RPBE": 1081}, "methods'_range_as_%_of_their_mean": 4.8}, {"r²SCAN_wavenumber_cm⁻¹": 777, "degeneracy": 1, "lies": "41% above the host's phonon bands", "shares_of_its_kinetic_energy": {"O#3": 0.5, "O#1": 0.49}, "moves_for_a_longest_of_1": {"O#1": "0.00 -0.97 0.22", "H#2": "0.00 -0.08 0.00", "O#3": "0.00 0.97 -0.23", "O#7": "0.00 0.02 -0.08", "O#11": "0.00 -0.02 0.09"}, "changes_of_bonds_with_those_moves": {"O#1–H#2": 0.92, "H#2–O#3": 1.07, "O#1–La#4": -0.38, "O#1–O#3": 1.99, "O#1–La#6": -0.17, "O#1–La#5": -0.17, "O#1–O#7": -0.76}, "direction_of_O#1's_move": "77° from the c axis", "isotopes_in_r²SCAN": [{"change": "¹⁸O in place of ¹⁶O at O#1", "wavenumber_cm⁻¹": 755, "shift_cm⁻¹": -21.4}, {"change": "¹⁸O in place of ¹⁶O at O#3", "wavenumber_cm⁻¹": 755, "shift_cm⁻¹": -21.7}]}, {"r²SCAN_wavenumber_cm⁻¹": 566, "degeneracy": 1, "lies": "3% above the host's phonon bands, but so near them that the longest longitudinal optical waves, which the cell lacks, may reach it", "motion": "It's mostly a motion of other atoms, with under a tenth of its kinetic energy on H#2 and O#1.", "shares_of_its_kinetic_energy": {"O#7": 0.24, "O#11": 0.24, "O#3": 0.04, "O#1": 0.04}, "moves_for_a_longest_of_1": {"O#1": "0.00 -0.17 -0.35", "O#3": "0.00 0.17 0.35", "O#7": "0.00 -0.23 0.97", "O#11": "0.00 0.22 -0.97"}, "changes_of_bonds_with_those_moves": {"O#1–La#4": -0.42, "O#1–O#3": 0.16, "O#1–La#6": 0.18, "O#1–La#5": 0.18, "O#1–O#7": 1.17}, "isotopes_in_r²SCAN": [{"change": "¹⁸O in place of ¹⁶O at O#1", "wavenumber_cm⁻¹": 565, "shift_cm⁻¹": -0.7}]}], "light_atoms_in_r²SCAN": [{"atom": "H#2", "neighbours_Å": {"O#1": 1.161, "O#3": 1.165, "La#5": 2.809, "La#6": 2.81, "La#8": 2.812, "La#9": 2.813, "La#4": 2.903, "La#10": 2.908}, "nearest_N_O_or_F_that_it_faces": "O#3, at 1.16 Å from it and 2.33 Å from O#1, with an angle of 180° at the H", "principal_axes": [{"axis": "-1.00 0.00 0.00", "force_constant_eV/Å²": 5.93, "own_wavenumber_cm⁻¹": 1265, "quartiles_cm⁻¹": [1280, 1280, 1280]}, {"axis": "-0.01 0.43 -0.90", "force_constant_eV/Å²": 5.64, "own_wavenumber_cm⁻¹": 1234, "quartiles_cm⁻¹": [1260, 1260, 1260]}, {"axis": "0.00 0.90 0.43", "force_constant_eV/Å²": 4.11, "own_wavenumber_cm⁻¹": 1053, "quartiles_cm⁻¹": [1090, 1090, 1090]}], "harmonic_zero_point_energy_saved_by_D_meV": 63}, {"atom": "O#1", "neighbours_Å": {"H#2": 1.161, "La#4": 2.285, "O#3": 2.326, "La#6": 2.372, "La#5": 2.372, "O#7": 2.545}, "principal_axes": [{"axis": "0.00 0.97 -0.24", "force_constant_eV/Å²": 19.8, "own_wavenumber_cm⁻¹": 581, "quartiles_cm⁻¹": [140, 780, 780]}, {"axis": "0.00 -0.24 -0.97", "force_constant_eV/Å²": 12.3, "own_wavenumber_cm⁻¹": 457, "quartiles_cm⁻¹": [350, 410, 540]}, {"axis": "1.00 0.00 0.00", "force_constant_eV/Å²": 8.13, "own_wavenumber_cm⁻¹": 372, "quartiles_cm⁻¹": [280, 310, 370]}]}], "bonds_by_method_with_70_sites_and_one_k_point_Å": {"mean from H#2 to O#1 and O#3": {"r²SCAN": 1.162, "HSE06": 1.16, "PBEsol": 1.172, "RPBE": 1.167}, "H#2···O#3": {"r²SCAN": 1.163, "HSE06": 1.161, "PBEsol": 1.172, "RPBE": 1.168}, "O#1–H#2": {"r²SCAN": 1.161, "HSE06": 1.159, "PBEsol": 1.171, "RPBE": 1.166}}, "host_crystal": {"primitive_cell_Å": ["3.9352 0.0000 0.0000", "-1.9676 3.4080 0.0000", "0.0000 0.0000 6.1270"], "supercell_matrices": {"120 sites": [[2, 4, 0], [2, -2, 0], [-1, -2, -2]], "70 sites": [[2, -1, 0], [-1, -3, -1], [1, 3, -1]]}}, "run_times": ["r²SCAN relaxation, force constants and local modes, in VASP, in the small cell (72 atoms): 6,304 s on 16 vCPUs (AMD EPYC).", "r²SCAN relaxation, force constants and local modes, in VASP, in the main cell (122 atoms): 12,618 s on 32 vCPUs (Intel Xeon).", "r²SCAN relaxation and displacements, in VASP, in the small cell (72 atoms): 2,471 s on 16 vCPUs (Intel Xeon).", "HSE06 relaxation and displacements, in VASP, in the small cell (72 atoms): 4,901 s on 32 vCPUs (AMD EPYC).", "PBEsol relaxation and displacements, in VASP, in the small cell (72 atoms): 1,634 s on 16 vCPUs (AMD EPYC).", "RPBE relaxation and displacements, in VASP, in the small cell (72 atoms): 2,605 s on 16 vCPUs (Intel Xeon).", "r²SCAN single point at another spin, in VASP, in the small cell (72 atoms): 487 s on 16 vCPUs (AMD EPYC)."]}